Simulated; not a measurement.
{"series": "NH₂ replaced by Cl, on a rearranged form of amorphous Si₃N₄ with NH₂ and NH", "what_changes": "the coverage", "about": "These values are gathered from the members' own records, and the series may have further members that aren't given here. A pair of members is compared in the methods that have both. The methods disagree on it if two put it in opposite orders, each by more than any stated margin, and it's otherwise too close to tell if one is within that margin. Signs are counted likewise. A percentage is null where the mean size is within the margin. Agreement between methods doesn't show that they're right.", "quantities": [{"quantity": "the mean energy of NH₂(surface) + HCl(g) → Cl(surface) + NH₃(g), in eV", "methods_and_checks": ["r²SCAN+rVV10, on the lowest structures that a search on learned potentials and DFT's relaxations found. A mean or a change counts from the starting surface. RPBE, rev-vdW-DF2 and HSE06 are single points on the r²SCAN+rVV10 structures and lattice, and of those only rev-vdW-DF2 has dispersion. The cell keeps the untreated lattice, so a modified layer can be strained. Energies have no zero-point, thermal or spin–orbit terms, and none is a barrier. These values haven't been checked against measurements. The starting surface is a rearranged form, which a search with nothing added found below the surface as it was first made."], "members": [{"member": "0.9 per nm²", "note": "The added atoms lie on the surface, and break none of its back bonds.", "r²SCAN+rVV10": -0.58, "RPBE": -0.65, "rev-vdW-DF2": -0.56, "HSE06": -0.6}, {"member": "1.7 per nm²", "note": "The added atoms lie on the surface, and break none of its back bonds.", "r²SCAN+rVV10": -0.47, "RPBE": -0.52, "rev-vdW-DF2": -0.46, "HSE06": -0.48}, {"member": "2.6 per nm²", "note": "The added atoms lie on the surface, and break none of its back bonds.", "r²SCAN+rVV10": -0.41, "RPBE": -0.45, "rev-vdW-DF2": -0.39, "HSE06": -0.4}], "agreement": {"margin": 0.03, "all methods": {"on_each_member's_sign": {"agree": 3, "disagree": 0}, "on_each_pair's_order": {"agree": 3, "disagree": 0}}, "RPBE against r²SCAN+rVV10": {"on_each_member's_sign": {"agree": 3, "disagree": 0}, "on_each_pair's_order": {"agree": 3, "disagree": 0}, "mean_difference": -0.0533, "mean_absolute_difference_as_percent_of_the_mean_size": 11.0, "mean_absolute_difference_in_changes_between_members_as_percent_of_their_mean_size": 17.6}, "rev-vdW-DF2 against r²SCAN+rVV10": {"on_each_member's_sign": {"agree": 3, "disagree": 0}, "on_each_pair's_order": {"agree": 3, "disagree": 0}, "mean_difference": 0.0167, "mean_absolute_difference_as_percent_of_the_mean_size": 3.4, "mean_absolute_difference_in_changes_between_members_as_percent_of_their_mean_size": 5.9}, "HSE06 against r²SCAN+rVV10": {"on_each_member's_sign": {"agree": 3, "disagree": 0}, "on_each_pair's_order": {"agree": 3, "disagree": 0}, "mean_difference": -0.00667, "mean_absolute_difference_as_percent_of_the_mean_size": 2.7, "mean_absolute_difference_in_changes_between_members_as_percent_of_their_mean_size": 17.6}}}, {"quantity": "the rise of the vacuum level over the slab's inside, in eV", "methods_and_checks": ["r²SCAN+rVV10, on the lowest structures that a search on learned potentials and DFT's relaxations found. A mean or a change counts from the starting surface. RPBE, rev-vdW-DF2 and HSE06 are single points on the r²SCAN+rVV10 structures and lattice, and of those only rev-vdW-DF2 has dispersion. The cell keeps the untreated lattice, so a modified layer can be strained. Energies have no zero-point, thermal or spin–orbit terms, and none is a barrier. These values haven't been checked against measurements. The starting surface is a rearranged form, which a search with nothing added found below the surface as it was first made."], "members": [{"member": "0.9 per nm²", "r²SCAN+rVV10": 0.26, "RPBE": 0.26, "rev-vdW-DF2": 0.25, "HSE06": 0.26}, {"member": "1.7 per nm²", "r²SCAN+rVV10": 0.68, "RPBE": 0.67, "rev-vdW-DF2": 0.66, "HSE06": 0.69}, {"member": "2.6 per nm²", "r²SCAN+rVV10": 0.99, "RPBE": 0.97, "rev-vdW-DF2": 0.96, "HSE06": 1.0}], "agreement": {"margin": 0.03, "all methods": {"on_each_member's_sign": {"agree": 3, "disagree": 0}, "on_each_pair's_order": {"agree": 3, "disagree": 0}}, "RPBE against r²SCAN+rVV10": {"on_each_member's_sign": {"agree": 3, "disagree": 0}, "on_each_pair's_order": {"agree": 3, "disagree": 0}, "mean_difference": -0.01, "mean_absolute_difference_as_percent_of_the_mean_size": 1.6, "mean_absolute_difference_in_changes_between_members_as_percent_of_their_mean_size": 2.7}, "rev-vdW-DF2 against r²SCAN+rVV10": {"on_each_member's_sign": {"agree": 3, "disagree": 0}, "on_each_pair's_order": {"agree": 3, "disagree": 0}, "mean_difference": -0.02, "mean_absolute_difference_as_percent_of_the_mean_size": 3.1, "mean_absolute_difference_in_changes_between_members_as_percent_of_their_mean_size": 2.7}, "HSE06 against r²SCAN+rVV10": {"on_each_member's_sign": {"agree": 3, "disagree": 0}, "on_each_pair's_order": {"agree": 3, "disagree": 0}, "mean_difference": 0.00667, "mean_absolute_difference_as_percent_of_the_mean_size": 1.0, "mean_absolute_difference_in_changes_between_members_as_percent_of_their_mean_size": 1.4}}}]}